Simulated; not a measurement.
{"series": "Sb in place of Ta at the dislocations of Ta", "what_changes": "the dislocation", "about": "These values are gathered from the members' own records, and the series may have further members that aren't given here. A pair of members is compared in the methods that have both. The methods disagree on it if two put it in opposite orders, each by more than any stated margin, and it's otherwise too close to tell if one is within that margin. Signs are counted likewise. A percentage is null where the mean size is within the margin. Agreement between methods doesn't show that they're right.", "quantities": [{"quantity": "the binding energy at the best place found, in eV (positive for attraction)", "methods_and_checks": ["Plane-wave PAW DFT, on periodic arrays of dislocations 1 to 4 nm apart. PBEsol relaxed the structures, or RPBE those of Fe, Co and Ni, and the other methods are single points. This kind of calculation narrowly missed its check against measurements. r²SCAN gave 9 of 13 bindings within a factor of 1.5 (median error 18%), while H in Al, N in Fe, O in Ta and Ag in Al were 36 to 70% too weak. Differences between like cases had 13 of 16 signs right, but a median error of 53%, where 50% was allowed. That covers only the hosts Al, Fe, Ni, Cu, Ag, Ta and W."], "members": [{"member": "1/2⟨111⟩ 71° mixed dislocation", "note": "Its record lists doubts.", "PBEsol": 0.25, "RPBE": 0.3}, {"member": "1/2⟨111⟩ edge dislocation", "PBEsol": 0.27, "r²SCAN": 0.14, "RPBE": 0.25}, {"member": "1/2⟨111⟩ screw dislocation", "note": "Its record lists doubts.", "RPBE": 0.24}, {"member": "⟨100⟩ edge dislocation", "PBEsol": 0.74, "r²SCAN": 0.8, "RPBE": 0.76}]}]}